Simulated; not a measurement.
{"series": "Adsorption of InMe3 on hydroxylated Al₂O₃", "what_changes": "its form and face", "about": "These values are gathered from the members' own records, and the series may have further members that aren't given here. A pair of members is compared in the methods that have both. The methods disagree on it if two put it in opposite orders, each by more than any stated margin, and it's otherwise too close to tell if one is within that margin. Signs are counted likewise. A percentage is null where the mean size is within the margin. Agreement between methods doesn't show that they're right.", "quantities": [{"quantity": "adsorption energy, in eV", "methods_and_checks": ["Plane-wave PAW DFT, with one adsorbate in a periodic slab's cell. A learned potential proposed the poses, r²SCAN+rVV10 relaxed the best, and the other functionals took its lowest structure, which they relaxed again on metals and left as it was elsewhere, so another form may be lower in them. Each value is for the lowest structure found in which the adsorbate stays whole, counted from the clean slab and the free adsorbate, and is negative for binding. A member that reacted in every start, or in effect in its lowest structure, is missing. Reactions weren't searched for and no barrier was calculated, so a member with no remark on a lower product may be only metastable too. Members can also differ in their cell, as each one's coverage shows, and unlike surfaces in their slab's thickness and in how fully they're ended."], "members": [{"member": "hydroxylated α-Al₂O₃(0001), with 15.3 bridging OH per nm²", "note": "0.7 per nm²; In bonded to the surface's O at 2.33 Å; its class is unchecked against measurements", "r²SCAN+rVV10": -1.29, "rev-vdW-DF2": -1.06, "RPBE-D3": -1.07, "HSE06-D3": -1.35, "ωB97M-V": -1.3}, {"member": "hydroxylated α-Al₂O₃(1-102), with 4.1 terminal OH and 4.1 bridging OH per nm²", "note": "0.8 per nm²; C bonded to the surface's Al at 2.06 Å; counted from a metastable form of the clean slab; its class is unchecked against measurements", "r²SCAN+rVV10": -1.38, "rev-vdW-DF2": -1.03, "RPBE-D3": -1.05, "HSE06-D3": -1.4, "ωB97M-V": -1.36}, {"member": "amorphous Al₂O₃ with 7.2 OH per nm²", "note": "0.9 per nm²; In bonded to the surface's O at 2.29 Å, with 1 O–H bond of the slab opened; counted from a metastable form of the clean slab; the search also met a lower product of a reaction, at -1.37 eV in r²SCAN+rVV10; its class is unchecked against measurements", "r²SCAN+rVV10": -1.33, "rev-vdW-DF2": -1.03, "RPBE-D3": -1.07, "HSE06-D3": -1.37, "ωB97M-V": -1.36}], "agreement": {"margin": 0.05, "all methods": {"on_each_member's_sign": {"agree": 3, "disagree": 0}, "on_each_pair's_order": {"agree": 0, "disagree": 0, "too_close_to_tell": 3}}, "rev-vdW-DF2 against r²SCAN+rVV10": {"on_each_member's_sign": {"agree": 3, "disagree": 0}, "on_each_pair's_order": {"agree": 0, "disagree": 0, "too_close_to_tell": 3}, "mean_difference": 0.293, "mean_absolute_difference_as_percent_of_the_mean_size": 22.0, "mean_absolute_difference_in_changes_between_members_as_percent_of_their_mean_size": 133.3}, "RPBE-D3 against r²SCAN+rVV10": {"on_each_member's_sign": {"agree": 3, "disagree": 0}, "on_each_pair's_order": {"agree": 0, "disagree": 0, "too_close_to_tell": 3}, "mean_difference": 0.27, "mean_absolute_difference_as_percent_of_the_mean_size": 20.2, "mean_absolute_difference_in_changes_between_members_as_percent_of_their_mean_size": 122.2}, "HSE06-D3 against r²SCAN+rVV10": {"on_each_member's_sign": {"agree": 3, "disagree": 0}, "on_each_pair's_order": {"agree": 0, "disagree": 0, "too_close_to_tell": 3}, "mean_difference": -0.04, "mean_absolute_difference_as_percent_of_the_mean_size": 3.0, "mean_absolute_difference_in_changes_between_members_as_percent_of_their_mean_size": 44.4}, "ωB97M-V against r²SCAN+rVV10": {"on_each_member's_sign": {"agree": 3, "disagree": 0}, "on_each_pair's_order": {"agree": 1, "disagree": 0, "too_close_to_tell": 2}, "mean_difference": -0.00667, "mean_absolute_difference_as_percent_of_the_mean_size": 1.5, "mean_absolute_difference_in_changes_between_members_as_percent_of_their_mean_size": 55.6}}}]}